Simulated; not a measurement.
{"series": "Ordered monolayers: R = ethyl; bare Ir(111); 5.24 molecules per nm²", "what_changes": "the head", "about": "These values are gathered from the members' own records, and the series may have further members that aren't given here. A pair of members is compared in the methods that have both. The methods disagree on it if two put it in opposite orders, each by more than any stated margin, and it's otherwise too close to tell if one is within that margin. Signs are counted likewise. A percentage is null where the mean size is within the margin. Agreement between methods doesn't show that they're right.", "quantities": [{"quantity": "the energy of the equation, per molecule, in eV"}, {"quantity": "the change of work function, in eV", "members": [{"member": "R–COOH → RCOO* + ½ H₂", "rev-vdW-DF2": -2.29, "r²SCAN+rVV10": -2.27, "optB88-vdW": -2.23, "BEEF-vdW": -2.11}, {"member": "R–PO(OH)₂ → RPO₃H* + ½ H₂", "rev-vdW-DF2": -2.82, "r²SCAN+rVV10": -2.79, "optB88-vdW": -2.76, "BEEF-vdW": -2.63}, {"member": "R–SH → RS* + ½ H₂", "rev-vdW-DF2": -2.26, "r²SCAN+rVV10": -2.26, "optB88-vdW": -2.21, "BEEF-vdW": -2.07}], "agreement": {"margin": 0.3, "r²SCAN+rVV10 against rev-vdW-DF2": {"on_each_member's_sign": {"agree": 3, "disagree": 0}, "on_each_pair's_order": {"agree": 2, "disagree": 0, "too_close_to_tell": 1}, "mean_difference": 0.0167, "mean_absolute_difference_as_percent_of_the_mean_size": 0.7, "mean_absolute_difference_in_changes_between_members_as_percent_of_their_mean_size": 5.4}, "optB88-vdW against rev-vdW-DF2": {"on_each_member's_sign": {"agree": 3, "disagree": 0}, "on_each_pair's_order": {"agree": 2, "disagree": 0, "too_close_to_tell": 1}, "mean_difference": 0.0567, "mean_absolute_difference_as_percent_of_the_mean_size": 2.3, "mean_absolute_difference_in_changes_between_members_as_percent_of_their_mean_size": 1.8}, "BEEF-vdW against rev-vdW-DF2": {"on_each_member's_sign": {"agree": 3, "disagree": 0}, "on_each_pair's_order": {"agree": 2, "disagree": 0, "too_close_to_tell": 1}, "mean_difference": 0.187, "mean_absolute_difference_as_percent_of_the_mean_size": 7.6, "mean_absolute_difference_in_changes_between_members_as_percent_of_their_mean_size": 1.8}}}]}